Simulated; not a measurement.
{"formula": "Ba5In4Te4Se7", "space_group": "Imm2", "property": "orbital make-up of the electronic states", "method": {"name": "r²SCAN+rVV10, with Löwdin's projections of the states", "program": "our DFT code", "known_error": "In our tests on 61 crystals, our DFT code and VASP agreed within 0.05 eV on a centre and 1 point on a share nine times in ten, but another choice of orbitals often changes a share by 10 to 60% of itself, and typically moves a centre by 0.1 eV, or by 0.3 for an early metal's d and 0.7 for a metal's p."}, "notes": ["Our DFT code projects the states on free atoms' orbitals, made orthogonal by Löwdin's method, and our own script averages over energy, so counts and shares are approximate.", "A shell's centre is the mean energy of the middle 80% of its filled states, over all its element's atoms, and its marks are the means around their 10% and 90% points. Its count includes its share of the bonds, so a formally empty shell has one too.", "Energies are from the valence-band top, and states are counted down to −17 eV. A shell may have gaps between its marks, so its centre is a mean and needn't be a level. Weight in a distant band can pull a mark far out, and the centre too.", "The shares of the highest filled and the lowest empty state are means over any states that are degenerate with them. Those within 0.3 eV can differ, since a flatter band nearby can outweigh that state.", "The rest of the states lies in shells that aren't named, such as most elements' outer s, or in no orbital, as between the atoms. Most metals' empty p shells aren't projected on, so their neighbours' counts and shares take in part of that weight.", "The empty d shell of Ba is projected on for the shares, and not for the counts.", "The d shell of Ba is wide enough to take in part of the neighbours' states, so its weight in the filled states can be too high.", "These states are calculated without spin–orbit coupling, which would split Ba 5p, In 5p, Se 4p and Te 5p.", "The remaining notes are on the crystal's structure and ground state.", "The gap in r²SCAN+rVV10 is typically 20 to 30% too narrow, by our tests."], "structure": {"cell": {"a": 4.471, "b": 39.996, "c": 7.602}, "sites": [["Ba", "2a", 0, 0, 0], ["Ba", "4d", 0, 0.1145, 0.1456], ["Ba", "4d", 0, 0.1877, 0.6453], ["In", "4d", 0, 0.3005, 0.6178], ["In", "4d", 0, 0.444, 0.0077], ["Te", "4d", 0, 0.0907, 0.6391], ["Te", "4d", 0, 0.2409, 0.0494], ["Se", "2b", 0, 0.5, 0.1811], ["Se", "4d", 0, 0.3405, 0.8785], ["Se", "4d", 0, 0.3476, 0.3851], ["Se", "4d", 0, 0.4468, 0.6667]], "relaxed_in": "r²SCAN+rVV10", "starting_structure": "a guess, made by putting other elements into another crystal's structure, and relaxing or resizing it with learned potentials"}, "values": {"filled_shells": {"Ba 5p": {"electrons_per_atom": 6.0, "centre_eV": -12.62, "lower_mark_eV": -13.1, "upper_mark_eV": -11.6}, "In 5s": {"electrons_per_atom": 1.1, "centre_eV": -5.8, "lower_mark_eV": -11.6, "upper_mark_eV": -4.0}, "In 5p": {"electrons_per_atom": 1.7, "centre_eV": null, "lower_mark_eV": null, "upper_mark_eV": -1.4}, "Te 5s": {"electrons_per_atom": 1.7, "centre_eV": -10.31, "lower_mark_eV": -11.0, "upper_mark_eV": -7.6}, "Te 5p": {"electrons_per_atom": 4.6, "centre_eV": -1.65, "lower_mark_eV": -4.0, "upper_mark_eV": -0.5}, "Se 4p": {"electrons_per_atom": 5.0, "centre_eV": -1.7, "lower_mark_eV": -3.6, "upper_mark_eV": -0.7}}, "shares_within_0.3_eV_of_the_valence_band_top_percent": {"Te 5p": 46, "Se 4p": 46, "Ba 5d": 3, "In 5p": 2, "the rest": 2}, "shares_within_0.3_eV_of_the_conduction_band_bottom_percent": {"In 5s": 33, "Te 5p": 22, "Te 5s": 10, "In 5p": 10, "Ba 5d": 9, "Se 4p": 7, "the rest": 9}, "shares_of_the_highest_filled_state_percent": {"Te 5p": 51, "Se 4p": 44, "Ba 5d": 2, "In 5p": 1, "In 5s": 1, "the rest": 2}, "shares_of_the_lowest_empty_state_percent": {"In 5s": 33, "Te 5p": 20, "Te 5s": 13, "Ba 5d": 9, "In 5p": 7, "Se 4p": 6, "the rest": 12}}, "ground_state": {"method": "r²SCAN+rVV10", "program": "our DFT code", "energy_above_hull_meV_per_atom": 1, "magnetic_order": "none"}, "notes_on_the_results": {"notes": ["Part of In 5p lies far down, among the s bands, which pull its lower mark down to −11.9 eV, and can pull its centre too, which comes out at −4.56 eV, so neither is given as a value.", "The highest energy at which Ba 5p holds most of the states is −12.40 eV, and the next band begins 0.10 eV above that."]}, "run_times": {"this_property": ["Our DFT code, r²SCAN+rVV10 single point with density of states, 2 runs (20 atoms, 6×6×6 k-mesh, 13×13×13 k-mesh for the density of states): 9.3 to 12 min each on 16 vCPUs (AMD EPYC).", "Of these, the runs added for the analysis of the shells (methods run: r²SCAN+rVV10) used 3.2 vCPU-hours.", "Of these, the runs added for the analysis of the band edges (methods run: r²SCAN+rVV10) used 2.5 vCPU-hours.", "A calculation may also rest on runs that weren't added for it."]}}